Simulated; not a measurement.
{"kind": "a ferroelectric domain wall", "material": "KNbO₃", "phase": "the tetragonal perovskite (P4mm), whose non-polar parent is cubic", "condition": "on its own relaxed lattice", "wall": "180° wall on (110)", "method": "Plane-wave PAW DFT at 0 K, with no applied field and no zero-point energy, in the DFT code, whose builds are named with the runs below. The main method is r²SCAN+rVV10, on whose forces the structures were relaxed. The periodic cell has 55 sites and two walls, and is 31 Å long. The learned potential PET-MAD proposed some starts and steps.", "no_result": "On relaxing in r²SCAN+rVV10, even a single domain left its structure, once its symmetry was no longer held.", "run_times": ["r²SCAN+rVV10 relaxation of the unit cell, with starts or steps proposed by the learned potential PET-MAD, and its Berry phases (5 atoms): 40 s on 8 vCPUs (AMD EPYC).", "r²SCAN+rVV10 relaxations and elastic bands of a clean wall in the DFT code, with starts or steps proposed by the learned potential PET-MAD (55 atoms): 125 s on 8 vCPUs (AMD EPYC).", "r²SCAN relaxation of the unit cell, with starts or steps proposed by the learned potential PET-MAD, and its Berry phases (5 atoms): 39 s on 8 vCPUs (AMD EPYC).", "r²SCAN relaxations and elastic bands of a clean wall in the DFT code, with starts or steps proposed by the learned potential PET-MAD (55 atoms): 204 s on 8 vCPUs (AMD EPYC).", "PBEsol relaxation of the unit cell, with starts or steps proposed by the learned potential PET-MAD, and its Berry phases (5 atoms): 43 s on 8 vCPUs (AMD EPYC).", "PBEsol relaxations and elastic bands of a clean wall in the DFT code, with starts or steps proposed by the learned potential PET-MAD (55 atoms): 93 s on 8 vCPUs (AMD EPYC)."]}